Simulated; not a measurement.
{"series": "On ZnF₂(110) with one added ZnF₂ unit, one Zn atom takes 1 of a neutral base", "what_changes": "the ligand", "about": "These values are gathered from the members' own records, and the series may have further members that aren't given here. A pair of members is compared in the methods that have both. The methods disagree on it if two put it in opposite orders, each by more than any stated margin, and it's otherwise too close to tell if one is within that margin. Signs are counted likewise. A percentage is null where the mean size is within the margin. Agreement between methods doesn't show that they're right.", "quantities": [{"quantity": "the energy to take up the last ligand, in eV", "methods_and_checks": ["A model of a step in thermal atomic layer etching. Materials and reagents are varied systematically, so this pair needn't be a known or workable etch. Each value is the energy of its equation's right side less the left, so a large positive one is a very unfavourable step. What isn't in square brackets is a gas. Each gas is the one written molecule, though some would condense or form dimers, as those of Al and Ga do strongly. Plane-wave PAW DFT, with no zero-point terms. Learned potentials proposed the structures, r²SCAN+rVV10 converged them, and any other method is a single point on those. RPBE has no dispersion term, so can put a state that dispersion binds, as it does a large adsorbed molecule, far too high. This sort of step hasn't been checked against measurements on surfaces. With two or more ligands on the atom, one search alone can miss a far lower form. "], "members": [{"member": "PMe₃", "note": "[surface] + PMe₃ → [Zn with 1 PMe₃]. PMe₃ is trimethylphosphine. By a learned potential, the surface with 1 PMe₃ on its Zn atom is metastable by about 0.3 eV.", "r²SCAN+rVV10": -2.0, "HSE06-D3(BJ)": -1.98, "rev-vdW-DF2": -1.9, "RPBE": -1.39, "ωB97M-V": -1.88}, {"member": "TMEDA", "note": "[surface] + TMEDA → [Zn with 1 TMEDA]. TMEDA is tetramethylethylenediamine.", "r²SCAN+rVV10": -2.57, "HSE06-D3(BJ)": -2.56, "rev-vdW-DF2": -2.51, "RPBE": -1.71, "ωB97M-V": -2.54}], "agreement": {"margin": 0.03, "all methods but RPBE": {"on_each_member's_sign": {"agree": 2, "disagree": 0}, "on_each_pair's_order": {"agree": 1, "disagree": 0}}, "all methods": {"on_each_member's_sign": {"agree": 2, "disagree": 0}, "on_each_pair's_order": {"agree": 1, "disagree": 0}}, "HSE06-D3(BJ) against r²SCAN+rVV10": {"on_each_member's_sign": {"agree": 2, "disagree": 0}, "on_each_pair's_order": {"agree": 1, "disagree": 0}, "mean_difference": 0.015, "mean_absolute_difference_as_percent_of_the_mean_size": 0.7, "mean_absolute_difference_in_changes_between_members_as_percent_of_their_mean_size": 1.8}, "rev-vdW-DF2 against r²SCAN+rVV10": {"on_each_member's_sign": {"agree": 2, "disagree": 0}, "on_each_pair's_order": {"agree": 1, "disagree": 0}, "mean_difference": 0.08, "mean_absolute_difference_as_percent_of_the_mean_size": 3.5, "mean_absolute_difference_in_changes_between_members_as_percent_of_their_mean_size": 7.0}, "ωB97M-V against r²SCAN+rVV10": {"on_each_member's_sign": {"agree": 2, "disagree": 0}, "on_each_pair's_order": {"agree": 1, "disagree": 0}, "mean_difference": 0.075, "mean_absolute_difference_as_percent_of_the_mean_size": 3.3, "mean_absolute_difference_in_changes_between_members_as_percent_of_their_mean_size": 15.8}, "RPBE against r²SCAN+rVV10": {"on_each_member's_sign": {"agree": 2, "disagree": 0}, "on_each_pair's_order": {"agree": 1, "disagree": 0}, "mean_difference": 0.735, "mean_absolute_difference_as_percent_of_the_mean_size": 32.2, "mean_absolute_difference_in_changes_between_members_as_percent_of_their_mean_size": 43.9}}}, {"quantity": "the energy for the atom to leave with its ligands, in eV", "methods_and_checks": ["A model of a step in thermal atomic layer etching. Materials and reagents are varied systematically, so this pair needn't be a known or workable etch. Each value is the energy of its equation's right side less the left, so a large positive one is a very unfavourable step. What isn't in square brackets is a gas. Each gas is the one written molecule, though some would condense or form dimers, as those of Al and Ga do strongly. Plane-wave PAW DFT, with no zero-point terms. Learned potentials proposed the structures, r²SCAN+rVV10 converged them, and any other method is a single point on those. RPBE has no dispersion term, so can put a state that dispersion binds, as it does a large adsorbed molecule, far too high. This sort of step hasn't been checked against measurements on surfaces. With two or more ligands on the atom, one search alone can miss a far lower form. "], "members": [{"member": "PMe₃", "note": "[Zn with 1 PMe₃] → [vacancy] + ZnF₂(PMe₃). By a learned potential, the surface with 1 PMe₃ on its Zn atom is metastable by about 0.3 eV.", "r²SCAN+rVV10": 3.43, "HSE06-D3(BJ)": 3.07, "rev-vdW-DF2": 2.75, "RPBE": 1.4, "ωB97M-V": 3.29}, {"member": "TMEDA", "note": "[Zn with 1 TMEDA] → [vacancy] + ZnF₂(TMEDA).", "r²SCAN+rVV10": 3.19, "HSE06-D3(BJ)": 2.94, "rev-vdW-DF2": 2.66, "RPBE": 1.35, "ωB97M-V": 3.07}], "agreement": {"margin": 0.03, "all methods but RPBE": {"on_each_member's_sign": {"agree": 2, "disagree": 0}, "on_each_pair's_order": {"agree": 1, "disagree": 0}}, "all methods": {"on_each_member's_sign": {"agree": 2, "disagree": 0}, "on_each_pair's_order": {"agree": 1, "disagree": 0}}, "HSE06-D3(BJ) against r²SCAN+rVV10": {"on_each_member's_sign": {"agree": 2, "disagree": 0}, "on_each_pair's_order": {"agree": 1, "disagree": 0}, "mean_difference": -0.305, "mean_absolute_difference_as_percent_of_the_mean_size": 9.2, "mean_absolute_difference_in_changes_between_members_as_percent_of_their_mean_size": 45.8}, "rev-vdW-DF2 against r²SCAN+rVV10": {"on_each_member's_sign": {"agree": 2, "disagree": 0}, "on_each_pair's_order": {"agree": 1, "disagree": 0}, "mean_difference": -0.605, "mean_absolute_difference_as_percent_of_the_mean_size": 18.3, "mean_absolute_difference_in_changes_between_members_as_percent_of_their_mean_size": 62.5}, "ωB97M-V against r²SCAN+rVV10": {"on_each_member's_sign": {"agree": 2, "disagree": 0}, "on_each_pair's_order": {"agree": 1, "disagree": 0}, "mean_difference": -0.13, "mean_absolute_difference_as_percent_of_the_mean_size": 3.9, "mean_absolute_difference_in_changes_between_members_as_percent_of_their_mean_size": 8.3}, "RPBE against r²SCAN+rVV10": {"on_each_member's_sign": {"agree": 2, "disagree": 0}, "on_each_pair's_order": {"agree": 1, "disagree": 0}, "mean_difference": -1.94, "mean_absolute_difference_as_percent_of_the_mean_size": 58.5, "mean_absolute_difference_in_changes_between_members_as_percent_of_their_mean_size": 79.2}}}, {"quantity": "the energy of the whole removal from this site, in eV", "methods_and_checks": ["A model of a step in thermal atomic layer etching. Materials and reagents are varied systematically, so this pair needn't be a known or workable etch. Each value is the energy of its equation's right side less the left, so a large positive one is a very unfavourable step. What isn't in square brackets is a gas. Each gas is the one written molecule, though some would condense or form dimers, as those of Al and Ga do strongly. Plane-wave PAW DFT, with no zero-point terms. Learned potentials proposed the structures, r²SCAN+rVV10 converged them, and any other method is a single point on those. RPBE has no dispersion term, so can put a state that dispersion binds, as it does a large adsorbed molecule, far too high. This sort of step hasn't been checked against measurements on surfaces. With two or more ligands on the atom, one search alone can miss a far lower form. "], "members": [{"member": "PMe₃", "note": "[surface] + PMe₃ → [vacancy] + ZnF₂(PMe₃).", "r²SCAN+rVV10": 1.43, "HSE06-D3(BJ)": 1.09, "rev-vdW-DF2": 0.85, "RPBE": 0.01, "ωB97M-V": 1.41}, {"member": "TMEDA", "note": "[surface] + TMEDA → [vacancy] + ZnF₂(TMEDA).", "r²SCAN+rVV10": 0.62, "HSE06-D3(BJ)": 0.39, "rev-vdW-DF2": 0.15, "RPBE": -0.36, "ωB97M-V": 0.53}], "agreement": {"margin": 0.03, "all methods but RPBE": {"on_each_member's_sign": {"agree": 2, "disagree": 0}, "on_each_pair's_order": {"agree": 1, "disagree": 0}}, "all methods": {"on_each_member's_sign": {"agree": 0, "disagree": 1, "too_close_to_tell": 1}, "on_each_pair's_order": {"agree": 1, "disagree": 0}}, "HSE06-D3(BJ) against r²SCAN+rVV10": {"on_each_member's_sign": {"agree": 2, "disagree": 0}, "on_each_pair's_order": {"agree": 1, "disagree": 0}, "mean_difference": -0.285, "mean_absolute_difference_as_percent_of_the_mean_size": 27.8, "mean_absolute_difference_in_changes_between_members_as_percent_of_their_mean_size": 13.6}, "rev-vdW-DF2 against r²SCAN+rVV10": {"on_each_member's_sign": {"agree": 2, "disagree": 0}, "on_each_pair's_order": {"agree": 1, "disagree": 0}, "mean_difference": -0.525, "mean_absolute_difference_as_percent_of_the_mean_size": 51.2, "mean_absolute_difference_in_changes_between_members_as_percent_of_their_mean_size": 13.6}, "ωB97M-V against r²SCAN+rVV10": {"on_each_member's_sign": {"agree": 2, "disagree": 0}, "on_each_pair's_order": {"agree": 1, "disagree": 0}, "mean_difference": -0.055, "mean_absolute_difference_as_percent_of_the_mean_size": 5.4, "mean_absolute_difference_in_changes_between_members_as_percent_of_their_mean_size": 8.6}, "RPBE against r²SCAN+rVV10": {"on_each_member's_sign": {"agree": 0, "disagree": 1, "too_close_to_tell": 1}, "on_each_pair's_order": {"agree": 1, "disagree": 0}, "mean_difference": -1.2, "mean_absolute_difference_as_percent_of_the_mean_size": 117.1, "mean_absolute_difference_in_changes_between_members_as_percent_of_their_mean_size": 54.3}}}, {"quantity": "the energy of the whole removal from the bulk crystal, in eV", "methods_and_checks": ["A model of a step in thermal atomic layer etching. Materials and reagents are varied systematically, so this pair needn't be a known or workable etch. Each value is the energy of its equation's right side less the left, so a large positive one is a very unfavourable step. What isn't in square brackets is a gas. Each gas is the one written molecule, though some would condense or form dimers, as those of Al and Ga do strongly. Plane-wave PAW DFT, with no zero-point terms. Learned potentials proposed the structures, r²SCAN+rVV10 converged them, and any other method is a single point on those. RPBE has no dispersion term, so can put a state that dispersion binds, as it does a large adsorbed molecule, far too high. This sort of step hasn't been checked against measurements on surfaces. With two or more ligands on the atom, one search alone can miss a far lower form. "], "members": [{"member": "PMe₃", "note": "[Zn's share of the crystal] + PMe₃ → ZnF₂(PMe₃).", "r²SCAN+rVV10": 1.72, "HSE06-D3(BJ)": 1.51, "rev-vdW-DF2": 1.23, "RPBE": 0.56, "ωB97M-V": 1.73}, {"member": "TMEDA", "note": "[Zn's share of the crystal] + TMEDA → ZnF₂(TMEDA).", "r²SCAN+rVV10": 0.91, "HSE06-D3(BJ)": 0.81, "rev-vdW-DF2": 0.53, "RPBE": 0.19, "ωB97M-V": 0.85}], "agreement": {"margin": 0.03, "all methods but RPBE": {"on_each_member's_sign": {"agree": 2, "disagree": 0}, "on_each_pair's_order": {"agree": 1, "disagree": 0}}, "all methods": {"on_each_member's_sign": {"agree": 2, "disagree": 0}, "on_each_pair's_order": {"agree": 1, "disagree": 0}}, "HSE06-D3(BJ) against r²SCAN+rVV10": {"on_each_member's_sign": {"agree": 2, "disagree": 0}, "on_each_pair's_order": {"agree": 1, "disagree": 0}, "mean_difference": -0.155, "mean_absolute_difference_as_percent_of_the_mean_size": 11.8, "mean_absolute_difference_in_changes_between_members_as_percent_of_their_mean_size": 13.6}, "rev-vdW-DF2 against r²SCAN+rVV10": {"on_each_member's_sign": {"agree": 2, "disagree": 0}, "on_each_pair's_order": {"agree": 1, "disagree": 0}, "mean_difference": -0.435, "mean_absolute_difference_as_percent_of_the_mean_size": 33.1, "mean_absolute_difference_in_changes_between_members_as_percent_of_their_mean_size": 13.6}, "ωB97M-V against r²SCAN+rVV10": {"on_each_member's_sign": {"agree": 2, "disagree": 0}, "on_each_pair's_order": {"agree": 1, "disagree": 0}, "mean_difference": -0.025, "mean_absolute_difference_as_percent_of_the_mean_size": 2.7, "mean_absolute_difference_in_changes_between_members_as_percent_of_their_mean_size": 8.6}, "RPBE against r²SCAN+rVV10": {"on_each_member's_sign": {"agree": 2, "disagree": 0}, "on_each_pair's_order": {"agree": 1, "disagree": 0}, "mean_difference": -0.94, "mean_absolute_difference_as_percent_of_the_mean_size": 71.5, "mean_absolute_difference_in_changes_between_members_as_percent_of_their_mean_size": 54.3}}}]}